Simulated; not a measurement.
{"series": "Mg clusters on Ru(0001)", "what_changes": "the number of atoms", "about": "These values are gathered from the members' own records, and the series may have further members that aren't given here. A pair of members is compared in the methods that have both. The methods disagree on it if two put it in opposite orders, each by more than any stated margin, and it's otherwise too close to tell if one is within that margin. Signs are counted likewise. A percentage is null where the mean size is within the margin. Agreement between methods doesn't show that they're right.", "quantities": [{"quantity": "binding of the last atom, against a lone adatom, in eV", "methods_and_checks": ["Slab DFT in our DFT code, on the lowest flat and heaped clusters that a search with learned potentials and DFT found. Each semilocal method relaxed those, and any hybrid's or VASP's values are single points. A positive binding is a gain. One that breaks or much stretches a bond of the slab counts as reacted, and is used only where no other was found, or where most clusters react. A cluster is heaped if an atom sits on top of others, or stands over 1.2 Å above one and clearly further from the slab, so an upright one counts. Any other is called flat, and can be tilted, puckered or even three-dimensional. Either may be a saddle. This method missed our own marks against measurements. In r²SCAN+rVV10, dimers' binding on metals had a median error of 47% (0.09 eV; always guessing the measured median gives 34%), too strong in 6 of 14, with the right sign in 10 of 11 changes over 0.1 eV. Lone atoms' binding, nearly all on metals, had a median error of 26% (0.53 eV; always guessing the measured median gives 15%), too strong in 21 of 26, with the right sign in 48 of 62 changes over 0.1 eV. Whether the flat cluster of six is the lower gave the observed wetting in 50 of 59 pairs, and wrongly said 'wets' in 9 and 'does not wet' in 0, while guessing that metals alone are wetted gets 50. No nitride, silica or passivated face was among these. The search can miss a form's lowest cluster, and the slab, its mesh or a sheet's cell can be too small. A search of twice the effort from another seed, on 25 random pairs whose surface mostly stays intact, ended over 0.1 eV lower for 8 of 129 structures and as much higher for 1 (by at most 1.2 eV, or 11% of that one's binding against free atoms). It found 6 forms that the first hadn't, and missed 3. With a denser mesh (and a metal one layer thicker) or a wider sheet, the binding per atom of 12 clusters of four against free atoms moved by at most 0.09 eV (2%). Heaped less flat moved by at most 0.11 eV (10% of its mean size), but for one case whose new search missed the lowest heap, by 2.0 eV."], "members": [{"member": "2 atoms", "note": "Its own record lists doubts.", "r²SCAN+rVV10": -0.11, "RPBE": -0.07, "PBEsol": -0.12}, {"member": "3 atoms", "note": "Its heaped form is an upright chain, and not a compact mound. Its own record lists doubts.", "r²SCAN+rVV10": -0.16, "RPBE": -0.09, "PBEsol": -0.18}, {"member": "4 atoms", "note": "Its own record lists doubts.", "r²SCAN+rVV10": -0.18, "RPBE": -0.11, "PBEsol": -0.19}, {"member": "5 atoms", "note": "Its own record lists doubts.", "r²SCAN+rVV10": -0.14, "RPBE": -0.06, "PBEsol": -0.16}, {"member": "6 atoms", "note": "Its own record lists doubts.", "r²SCAN+rVV10": -0.14, "RPBE": -0.05, "PBEsol": -0.14}], "agreement": {"margin": 0.05, "all methods": {"on_each_member's_sign": {"agree": 4, "disagree": 0, "too_close_to_tell": 1}, "on_each_pair's_order": {"agree": 0, "disagree": 0, "too_close_to_tell": 10}}, "RPBE against r²SCAN+rVV10": {"on_each_member's_sign": {"agree": 4, "disagree": 0, "too_close_to_tell": 1}, "on_each_pair's_order": {"agree": 0, "disagree": 0, "too_close_to_tell": 10}, "mean_difference": 0.07, "mean_absolute_difference_as_percent_of_the_mean_size": 47.9, "mean_absolute_difference_in_changes_between_members_as_percent_of_their_mean_size": null}, "PBEsol against r²SCAN+rVV10": {"on_each_member's_sign": {"agree": 5, "disagree": 0}, "on_each_pair's_order": {"agree": 1, "disagree": 0, "too_close_to_tell": 9}, "mean_difference": -0.012, "mean_absolute_difference_as_percent_of_the_mean_size": 8.2, "mean_absolute_difference_in_changes_between_members_as_percent_of_their_mean_size": null}}}, {"quantity": "energy per atom over the bulk metal, in eV", "methods_and_checks": ["Slab DFT in our DFT code, on the lowest flat and heaped clusters that a search with learned potentials and DFT found. Each semilocal method relaxed those, and any hybrid's or VASP's values are single points. A positive binding is a gain. One that breaks or much stretches a bond of the slab counts as reacted, and is used only where no other was found, or where most clusters react. A cluster is heaped if an atom sits on top of others, or stands over 1.2 Å above one and clearly further from the slab, so an upright one counts. Any other is called flat, and can be tilted, puckered or even three-dimensional. Either may be a saddle. This method missed our own marks against measurements. In r²SCAN+rVV10, dimers' binding on metals had a median error of 47% (0.09 eV; always guessing the measured median gives 34%), too strong in 6 of 14, with the right sign in 10 of 11 changes over 0.1 eV. Lone atoms' binding, nearly all on metals, had a median error of 26% (0.53 eV; always guessing the measured median gives 15%), too strong in 21 of 26, with the right sign in 48 of 62 changes over 0.1 eV. Whether the flat cluster of six is the lower gave the observed wetting in 50 of 59 pairs, and wrongly said 'wets' in 9 and 'does not wet' in 0, while guessing that metals alone are wetted gets 50. No nitride, silica or passivated face was among these. The search can miss a form's lowest cluster, and the slab, its mesh or a sheet's cell can be too small. A search of twice the effort from another seed, on 25 random pairs whose surface mostly stays intact, ended over 0.1 eV lower for 8 of 129 structures and as much higher for 1 (by at most 1.2 eV, or 11% of that one's binding against free atoms). It found 6 forms that the first hadn't, and missed 3. With a denser mesh (and a metal one layer thicker) or a wider sheet, the binding per atom of 12 clusters of four against free atoms moved by at most 0.09 eV (2%). Heaped less flat moved by at most 0.11 eV (10% of its mean size), but for one case whose new search missed the lowest heap, by 2.0 eV."], "members": [{"member": "2 atoms", "note": "Its own record lists doubts.", "r²SCAN+rVV10": -0.83, "RPBE": -0.61, "PBEsol": -0.82}, {"member": "3 atoms", "note": "Its heaped form is an upright chain, and not a compact mound. Its own record lists doubts.", "r²SCAN+rVV10": -0.79, "RPBE": -0.59, "PBEsol": -0.78}, {"member": "4 atoms", "note": "Its own record lists doubts.", "r²SCAN+rVV10": -0.77, "RPBE": -0.57, "PBEsol": -0.76}, {"member": "5 atoms", "note": "Its own record lists doubts.", "r²SCAN+rVV10": -0.77, "RPBE": -0.58, "PBEsol": -0.75}, {"member": "6 atoms", "note": "Its own record lists doubts.", "r²SCAN+rVV10": -0.76, "RPBE": -0.58, "PBEsol": -0.75}], "agreement": {"margin": 0.04, "all methods": {"on_each_member's_sign": {"agree": 5, "disagree": 0}, "on_each_pair's_order": {"agree": 0, "disagree": 0, "too_close_to_tell": 10}}, "RPBE against r²SCAN+rVV10": {"on_each_member's_sign": {"agree": 5, "disagree": 0}, "on_each_pair's_order": {"agree": 0, "disagree": 0, "too_close_to_tell": 10}, "mean_difference": 0.198, "mean_absolute_difference_as_percent_of_the_mean_size": 25.3, "mean_absolute_difference_in_changes_between_members_as_percent_of_their_mean_size": null}, "PBEsol against r²SCAN+rVV10": {"on_each_member's_sign": {"agree": 5, "disagree": 0}, "on_each_pair's_order": {"agree": 3, "disagree": 0, "too_close_to_tell": 7}, "mean_difference": 0.012, "mean_absolute_difference_as_percent_of_the_mean_size": 1.5, "mean_absolute_difference_in_changes_between_members_as_percent_of_their_mean_size": null}}}, {"quantity": "heaped less flat, for the whole cluster (positive if flat is lower), in eV", "methods_and_checks": ["Slab DFT in our DFT code, on the lowest flat and heaped clusters that a search with learned potentials and DFT found. Each semilocal method relaxed those, and any hybrid's or VASP's values are single points. A positive binding is a gain. One that breaks or much stretches a bond of the slab counts as reacted, and is used only where no other was found, or where most clusters react. A cluster is heaped if an atom sits on top of others, or stands over 1.2 Å above one and clearly further from the slab, so an upright one counts. Any other is called flat, and can be tilted, puckered or even three-dimensional. Either may be a saddle. This method missed our own marks against measurements. In r²SCAN+rVV10, dimers' binding on metals had a median error of 47% (0.09 eV; always guessing the measured median gives 34%), too strong in 6 of 14, with the right sign in 10 of 11 changes over 0.1 eV. Lone atoms' binding, nearly all on metals, had a median error of 26% (0.53 eV; always guessing the measured median gives 15%), too strong in 21 of 26, with the right sign in 48 of 62 changes over 0.1 eV. Whether the flat cluster of six is the lower gave the observed wetting in 50 of 59 pairs, and wrongly said 'wets' in 9 and 'does not wet' in 0, while guessing that metals alone are wetted gets 50. No nitride, silica or passivated face was among these. The search can miss a form's lowest cluster, and the slab, its mesh or a sheet's cell can be too small. A search of twice the effort from another seed, on 25 random pairs whose surface mostly stays intact, ended over 0.1 eV lower for 8 of 129 structures and as much higher for 1 (by at most 1.2 eV, or 11% of that one's binding against free atoms). It found 6 forms that the first hadn't, and missed 3. With a denser mesh (and a metal one layer thicker) or a wider sheet, the binding per atom of 12 clusters of four against free atoms moved by at most 0.09 eV (2%). Heaped less flat moved by at most 0.11 eV (10% of its mean size), but for one case whose new search missed the lowest heap, by 2.0 eV."], "members": [{"member": "4 atoms", "note": "Its own record lists doubts.", "r²SCAN+rVV10": 1.67, "RPBE": 1.27, "PBEsol": 1.59}, {"member": "5 atoms", "note": "Its own record lists doubts.", "r²SCAN+rVV10": 1.09, "RPBE": 0.79, "PBEsol": 1.03}, {"member": "6 atoms", "note": "Its own record lists doubts.", "r²SCAN+rVV10": 1.16, "RPBE": 0.89, "PBEsol": 1.09}], "agreement": {"margin": 0.05, "all methods": {"on_each_member's_sign": {"agree": 3, "disagree": 0}, "on_each_pair's_order": {"agree": 3, "disagree": 0}}, "RPBE against r²SCAN+rVV10": {"on_each_member's_sign": {"agree": 3, "disagree": 0}, "on_each_pair's_order": {"agree": 3, "disagree": 0}, "mean_difference": -0.323, "mean_absolute_difference_as_percent_of_the_mean_size": 24.7, "mean_absolute_difference_in_changes_between_members_as_percent_of_their_mean_size": 22.4}, "PBEsol against r²SCAN+rVV10": {"on_each_member's_sign": {"agree": 3, "disagree": 0}, "on_each_pair's_order": {"agree": 3, "disagree": 0}, "mean_difference": -0.07, "mean_absolute_difference_as_percent_of_the_mean_size": 5.4, "mean_absolute_difference_in_changes_between_members_as_percent_of_their_mean_size": 3.4}}}]}